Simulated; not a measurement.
{"material": "P3₁21 Se(10-10) on P3₁21 GeO₂(10-10)", "family": "junctions of semiconductors and insulators", "design": {"substrate": "GeO2 P3_121", "film": "Se", "fit": 1}, "method": "One abrupt interface between two stoichiometric slabs in vacuum, at 0 K, with the film strained to the substrate. Indices are on the axes of each space group's standard setting. Each crystal was relaxed beforehand in r²SCAN+rVV10 in VASP. The learned potential PET-MAD ranked its faces and endings, and with D3 chose the arrangement, and but for magnetic metals and some other magnets set the film's thinning and inner displacements and each slab's far face, which DFT holds as they are. r²SCAN+rVV10 in our DFT code (PAW, 480 eV, dipole correction) relaxed up to 6 Å on each side of the interface, and the same atoms of each slab alone, for up to three pairs of endings. The values are those of the pair whose joined cell has the lowest energy in that DFT, once their unlike far faces are allowed for. The joined cells have the same atoms, and what one far face costs more than another is taken from single points of the same method, on slabs as wide as one repeat of the ending, which have those far faces, as the potential relaxed them, under the same top. Band edges are those of the unstrained bulk crystals in HSE06, plus any spin–orbit shift, lined up by the atoms' potentials in each slab's middle, and followed to the interface along any field there. The spin–orbit shifts of GeO₂ and Se are from r²SCAN in VASP.", "check_against_measurements": {"summary": "The valence offsets were compared with published measurements on 103 pairs, whatever face was measured, and the conduction offsets on 40, many of them derived from measured gaps. They were 0.91 and 0.93 eV off (root mean square). Half of the valence offsets were within 0.38 eV, but 19 missed by over 1 eV, and the worst by 3.9 eV. Sorted afterwards, those with a face that is said to be made neutral by a partly filled plane, or with a warning of a field, did no better than predicting no change, and those with a gap of over 6 eV were about 1.2 eV off. The work and the dipole are unchecked. About a fifth of the library was added after this comparison: most of its magnets, ordered alloys and semimetals, every crystal of over 24 atoms, and those with Pr, Nd or a noble gas.", "properties": {"valence offset": {"bar": "missed, with a mean error in a change of 0.92 eV, against a bar of 0.35 and 1.76 for predicting no change", "least_change_taken_as_resolved": "0.95 eV"}, "conduction offset": {"bar": "missed, with a mean error in a change of 0.70 eV, against a bar of 0.35 and 1.42 for predicting no change", "least_change_taken_as_resolved": "0.95 eV"}}}, "warnings": ["Nothing tests how far the two crystals would react in time, or whether this interface could be grown. Other faces, endings or oxygen contents can give very different values."], "caution": "Some of these results are doubtful; see the notes after them.", "substrate": {"formula": "GeO2", "space_group": "P3_121", "lattice_lengths_A": [4.927, 4.927, 5.651], "face": "(10-10)", "cells_in_the_ending": 1, "outer_planes_before_relaxing": "O, Ge at 0.4 Å, O at 0.7 Å, O at 1.7 Å", "on_the_relaxed_bare_face": "each element's outermost atom lies at a depth of 0.0 Å for O and 0.9 Å for Ge", "hse06_gap_eV": 5.43, "r2scan_rvv10_gap_without_spin_orbit_coupling_eV": 4.14, "spin_orbit_coupling_included": true, "bare_ionisation_energy_eV": 9.72, "bare_electron_affinity_eV": 4.29}, "film": {"formula": "Se", "space_group": "P3_121", "lattice_lengths_A": [4.312, 4.312, 5.031], "face": "(10-10)", "cells_in_the_ending": 1, "outer_planes_before_relaxing": "Se, Se at 0.9 Å, Se at 1.7 Å", "note": "The lattice lengths are the unstrained crystal's, and the bare levels the strained film's.", "hse06_gap_eV": 1.58, "r2scan_rvv10_gap_without_spin_orbit_coupling_eV": 1.09, "spin_orbit_coupling_included": true, "bare_ionisation_energy_eV": 5.35, "bare_electron_affinity_eV": 3.78}, "fit": "4 cells of Se(10-10) on 3 of GeO₂(10-10), with [0001] along [1-210], in 83.5 Å² and 207 atoms; the film is strained by −1.7% and −2.1% in the plane and +2.5% along its normal", "values": {"valence_offset_eV": 4.31, "conduction_offset_eV": 0.45, "work_of_separation_J_per_m2": 0.25, "shortest_distance_across_A": 3.17, "interface_dipole_eV": -0.06, "alignment": "staggered (type II), with the lower conduction edge in GeO₂ and the higher valence edge in Se"}, "standard_errors": {}, "definitions": {"valence_offset_eV": "The film's valence edge less the substrate's.", "conduction_offset_eV": "The film's conduction edge less the substrate's.", "work_of_separation_J_per_m2": "The energy to part the interface into two relaxed slabs, with the film still strained.", "shortest_distance_across_A": "The shortest distance between an atom of the substrate and one of the film.", "interface_dipole_eV": "How far joining raises the film's levels against the substrate's, from where a common vacuum level puts them."}, "search": ["the learned potential PET-MAD, with D3's dispersion, relaxed 64 placings of 2 pairs of endings, and has a work of separation of 0.31 J/m² for this one", "GeO₂ ends, before relaxing and in one cell of its face, in O, Ge at 0.4 Å, O at 0.7 Å, O at 1.7 Å", "Se ends, before relaxing and in one cell of its face, in Se, Se at 0.9 Å, Se at 1.7 Å", "Se is chiral, and the search may have laid it in either hand"], "other_endings": null, "bonding": "shortest distance across 3.17 Å (Se–O, the film's atom first); contacts within 1.17 times their covalent radii and 0.7 Å of both atoms' shortest: none", "structure": {"cell_A": [[4.927, 0.0, 0.0], [0.0, 16.952, 0.0], [0.0, 0.0, 57.6]], "symbols": "O O Ge Ge O O O Ge O O O Ge Ge O O O Ge O O O Ge Ge O O O Ge O O O Ge Ge O O O Ge O O O Ge Ge O O O Ge O O O Ge Ge O O O Ge O O O Ge Ge O O O Ge O O O Ge Ge O O O Ge O O O Ge Ge O O O Ge O O O Ge Ge O O O Ge O O O Ge Ge O O O Ge O O O Ge Ge O O O Ge O O O Ge Ge O O O Ge O O O Ge Ge O O O Ge O O O Ge Ge O O O Ge O Se Se Se Se Se Se Se Se Se Se Se Se Se Se Se Se Se Se Se Se Se Se Se Se Se Se Se Se Se Se Se Se Se Se Se Se Se Se Se Se Se Se Se Se Se Se Se Se Se Se Se Se Se Se Se Se Se Se Se Se Se Se Se Se Se Se Se Se Se Se Se Se", "substrate_atoms": 135, "positions_from_the_learned_potential_A": [[1.28, 1.76, 7.19], [1.88, 4.44, 7.59], [3.36, 4.08, 8.33], [1.12, 0.38, 8.07], [4.4, 5.41, 8.44], [3.79, 2.59, 9.02], [1.83, 0.46, 9.75], [2.71, 1.86, 10.24], [1.73, 3.27, 10.61], [3.75, 1.38, 11.55], [4.37, 4.26, 11.91], [1.1, 3.77, 12.16], [3.56, 0.0, 12.61], [1.91, 5.16, 12.84], [1.3, 2.37, 13.19], [4.19, 0.49, 14.16], [0.26, 1.88, 14.51], [4.19, 3.28, 14.86], [1.3, 1.4, 15.83], [1.91, 4.26, 16.18], [3.56, 3.77, 16.42], [1.1, 0.0, 16.87], [4.37, 5.16, 17.11], [3.76, 2.37, 17.46], [1.73, 0.49, 18.43], [2.73, 1.88, 18.78], [1.73, 3.28, 19.13], [3.76, 1.4, 20.1], [4.37, 4.26, 20.45], [1.1, 3.77, 20.68], [3.56, 0.0, 21.14], [1.91, 5.16, 21.38], [1.3, 2.37, 21.73], [4.16, 0.52, 22.7], [0.18, 1.94, 23.0], [4.08, 3.37, 23.17], [0.99, 1.56, 24.49], [1.76, 4.45, 24.54], [3.4, 3.86, 24.68], [0.94, 16.1, 26.08], [4.19, 5.11, 25.61], [3.35, 2.42, 25.72], [1.55, 0.51, 26.98], [1.69, 1.97, 26.03], [0.99, 3.29, 26.95], [1.28, 7.41, 7.19], [1.88, 10.09, 7.59], [3.36, 9.73, 8.33], [1.12, 6.03, 8.07], [4.4, 11.06, 8.44], [3.79, 8.24, 9.02], [1.83, 6.11, 9.75], [2.71, 7.51, 10.24], [1.73, 8.92, 10.61], [3.75, 7.03, 11.55], [4.37, 9.92, 11.91], [1.1, 9.42, 12.16], [3.56, 5.65, 12.61], [1.91, 10.81, 12.84], [1.3, 8.02, 13.19], [4.19, 6.14, 14.16], [0.26, 7.53, 14.51], [4.19, 8.93, 14.86], [1.3, 7.05, 15.83], [1.91, 9.91, 16.18], [3.56, 9.42, 16.42], [1.1, 5.65, 16.87], [4.37, 10.81, 17.11], [3.76, 8.02, 17.46], [1.73, 6.14, 18.43], [2.73, 7.53, 18.78], [1.73, 8.93, 19.13], [3.76, 7.05, 20.1], [4.37, 9.91, 20.45], [1.1, 9.42, 20.68], [3.56, 5.65, 21.14], [1.91, 10.81, 21.38], [1.3, 8.02, 21.73], [4.17, 6.16, 22.7], [0.2, 7.59, 23.01], [4.09, 9.01, 23.17], [1.0, 7.22, 24.51], [1.78, 10.09, 24.53], [3.41, 9.49, 24.68], [0.91, 4.81, 26.05], [4.2, 10.73, 25.62], [3.36, 8.05, 25.72], [1.53, 6.14, 26.99], [1.71, 7.61, 26.05], [1.05, 8.96, 26.97], [1.28, 13.06, 7.19], [1.88, 15.74, 7.59], [3.36, 15.38, 8.33], [1.12, 11.68, 8.07], [4.4, 16.71, 8.44], [3.79, 13.89, 9.02], [1.83, 11.76, 9.75], [2.71, 13.16, 10.24], [1.73, 14.57, 10.61], [3.75, 12.68, 11.55], [4.37, 15.57, 11.91], [1.1, 15.07, 12.16], [3.56, 11.3, 12.61], [1.91, 16.46, 12.84], [1.3, 13.67, 13.19], [4.19, 11.79, 14.16], [0.26, 13.19, 14.51], [4.19, 14.58, 14.86], [1.3, 12.7, 15.83], [1.91, 15.56, 16.18], [3.56, 15.07, 16.42], [1.1, 11.3, 16.87], [4.37, 16.46, 17.11], [3.76, 13.67, 17.46], [1.73, 11.79, 18.43], [2.73, 13.19, 18.78], [1.73, 14.58, 19.13], [3.76, 12.7, 20.1], [4.37, 15.56, 20.45], [1.1, 15.07, 20.68], [3.56, 11.3, 21.14], [1.91, 16.46, 21.38], [1.3, 13.67, 21.73], [4.17, 11.82, 22.7], [0.19, 13.24, 23.01], [4.09, 14.67, 23.19], [1.0, 12.88, 24.51], [1.78, 15.74, 24.57], [3.42, 15.15, 24.7], [0.93, 10.45, 26.03], [4.21, 16.38, 25.65], [3.36, 13.7, 25.73], [1.55, 11.79, 26.97], [1.7, 13.26, 26.05], [1.05, 14.6, 27.0], [0.14, 7.53, 50.41], [1.82, 6.09, 49.61], [3.45, 7.54, 48.68], [0.3, 5.43, 46.46], [1.96, 8.23, 45.58], [3.62, 5.45, 44.72], [0.32, 7.58, 42.64], [1.96, 6.11, 41.76], [3.62, 7.57, 40.89], [0.32, 5.46, 38.81], [1.96, 8.23, 37.93], [3.62, 5.45, 37.07], [0.32, 7.58, 34.99], [1.97, 6.09, 34.14], [3.63, 7.52, 33.25], [0.51, 5.34, 31.06], [2.0, 8.13, 30.19], [3.82, 5.44, 29.34], [0.14, 11.76, 50.41], [1.82, 10.33, 49.61], [3.45, 11.78, 48.68], [0.3, 9.67, 46.46], [1.96, 12.47, 45.58], [3.62, 9.69, 44.72], [0.32, 11.81, 42.64], [1.96, 10.35, 41.76], [3.62, 11.81, 40.89], [0.32, 9.69, 38.81], [1.96, 12.47, 37.93], [3.62, 9.69, 37.07], [0.32, 11.81, 34.99], [1.97, 10.35, 34.1], [3.63, 11.81, 33.25], [0.34, 9.6, 31.03], [2.06, 12.36, 30.25], [3.64, 9.59, 29.33], [0.14, 16.0, 50.41], [1.82, 14.57, 49.61], [3.45, 16.02, 48.68], [0.3, 13.91, 46.46], [1.96, 16.7, 45.58], [3.62, 13.93, 44.72], [0.32, 16.05, 42.64], [1.96, 14.58, 41.76], [3.62, 16.05, 40.89], [0.32, 13.93, 38.81], [1.96, 16.7, 37.93], [3.62, 13.93, 37.07], [0.32, 16.05, 34.99], [1.98, 14.6, 34.1], [3.64, 16.05, 33.25], [0.41, 13.87, 31.07], [2.12, 16.54, 30.15], [3.73, 13.73, 29.35], [0.14, 3.29, 50.41], [1.82, 1.86, 49.61], [3.45, 3.3, 48.68], [0.3, 1.19, 46.46], [1.96, 3.99, 45.58], [3.62, 1.22, 44.72], [0.32, 3.34, 42.64], [1.96, 1.87, 41.76], [3.62, 3.34, 40.89], [0.32, 1.22, 38.81], [1.96, 3.99, 37.93], [3.62, 1.22, 37.07], [0.32, 3.34, 34.99], [1.97, 1.87, 34.1], [3.63, 3.31, 33.24], [0.47, 1.13, 30.9], [2.17, 3.94, 30.1], [3.78, 0.96, 29.2]], "relaxed_positions_A": [[1.28, 1.76, 7.19], [1.88, 4.44, 7.59], [3.36, 4.08, 8.33], [1.12, 0.38, 8.07], [4.4, 5.41, 8.44], [3.79, 2.59, 9.02], [1.83, 0.46, 9.75], [2.71, 1.86, 10.24], [1.73, 3.27, 10.61], [3.75, 1.38, 11.55], [4.37, 4.26, 11.91], [1.1, 3.77, 12.16], [3.56, 0.0, 12.61], [1.91, 5.16, 12.84], [1.3, 2.37, 13.19], [4.19, 0.49, 14.16], [0.26, 1.88, 14.51], [4.19, 3.28, 14.86], [1.3, 1.4, 15.83], [1.91, 4.26, 16.18], [3.56, 3.77, 16.42], [1.1, 0.0, 16.87], [4.37, 5.16, 17.11], [3.76, 2.37, 17.46], [1.73, 0.49, 18.43], [2.73, 1.88, 18.78], [1.73, 3.28, 19.13], [3.76, 1.4, 20.1], [4.37, 4.26, 20.45], [1.1, 3.77, 20.68], [3.56, 0.0, 21.14], [1.91, 5.16, 21.38], [1.3, 2.37, 21.73], [4.17, 0.52, 22.69], [0.19, 1.95, 23.02], [4.07, 3.37, 23.16], [1.02, 1.55, 24.48], [1.75, 4.45, 24.53], [3.39, 3.86, 24.67], [0.93, 16.09, 26.07], [4.19, 5.11, 25.58], [3.36, 2.41, 25.69], [1.56, 0.49, 26.96], [1.7, 1.96, 26.04], [0.98, 3.28, 26.94], [1.28, 7.41, 7.19], [1.88, 10.09, 7.59], [3.36, 9.73, 8.33], [1.12, 6.03, 8.07], [4.4, 11.06, 8.44], [3.79, 8.24, 9.02], [1.83, 6.11, 9.75], [2.71, 7.51, 10.24], [1.73, 8.92, 10.61], [3.75, 7.03, 11.55], [4.37, 9.92, 11.91], [1.1, 9.42, 12.16], [3.56, 5.65, 12.61], [1.91, 10.81, 12.84], [1.3, 8.02, 13.19], [4.19, 6.14, 14.16], [0.26, 7.53, 14.51], [4.19, 8.93, 14.86], [1.3, 7.05, 15.83], [1.91, 9.91, 16.18], [3.56, 9.42, 16.42], [1.1, 5.65, 16.87], [4.37, 10.81, 17.11], [3.76, 8.02, 17.46], [1.73, 6.14, 18.43], [2.73, 7.53, 18.78], [1.73, 8.93, 19.13], [3.76, 7.05, 20.1], [4.37, 9.91, 20.45], [1.1, 9.42, 20.68], [3.56, 5.65, 21.14], [1.91, 10.81, 21.38], [1.3, 8.02, 21.73], [4.18, 6.16, 22.69], [0.2, 7.59, 23.02], [4.08, 9.0, 23.16], [1.02, 7.21, 24.49], [1.77, 10.09, 24.5], [3.39, 9.49, 24.67], [0.9, 4.8, 26.06], [4.2, 10.74, 25.58], [3.37, 8.04, 25.69], [1.54, 6.13, 26.98], [1.72, 7.6, 26.06], [1.03, 8.95, 26.93], [1.28, 13.06, 7.19], [1.88, 15.74, 7.59], [3.36, 15.38, 8.33], [1.12, 11.68, 8.07], [4.4, 16.71, 8.44], [3.79, 13.89, 9.02], [1.83, 11.76, 9.75], [2.71, 13.16, 10.24], [1.73, 14.57, 10.61], [3.75, 12.68, 11.55], [4.37, 15.57, 11.91], [1.1, 15.07, 12.16], [3.56, 11.3, 12.61], [1.91, 16.46, 12.84], [1.3, 13.67, 13.19], [4.19, 11.79, 14.16], [0.26, 13.19, 14.51], [4.19, 14.58, 14.86], [1.3, 12.7, 15.83], [1.91, 15.56, 16.18], [3.56, 15.07, 16.42], [1.1, 11.3, 16.87], [4.37, 16.46, 17.11], [3.76, 13.67, 17.46], [1.73, 11.79, 18.43], [2.73, 13.19, 18.78], [1.73, 14.58, 19.13], [3.76, 12.7, 20.1], [4.37, 15.56, 20.45], [1.1, 15.07, 20.68], [3.56, 11.3, 21.14], [1.91, 16.46, 21.38], [1.3, 13.67, 21.73], [4.18, 11.82, 22.69], [0.2, 13.25, 23.02], [4.08, 14.67, 23.17], [1.02, 12.86, 24.5], [1.77, 15.74, 24.55], [3.4, 15.15, 24.69], [0.92, 10.45, 26.02], [4.21, 16.39, 25.61], [3.37, 13.69, 25.7], [1.55, 11.77, 26.95], [1.71, 13.25, 26.06], [1.04, 14.59, 26.98], [0.16, 7.49, 50.34], [1.83, 6.06, 49.54], [3.46, 7.51, 48.61], [0.31, 5.4, 46.39], [1.97, 8.19, 45.51], [3.63, 5.42, 44.65], [0.33, 7.54, 42.57], [1.97, 6.07, 41.69], [3.63, 7.54, 40.82], [0.33, 5.42, 38.74], [1.97, 8.19, 37.86], [3.63, 5.42, 37.0], [0.33, 7.54, 34.92], [1.99, 6.04, 34.08], [3.64, 7.49, 33.18], [0.52, 5.35, 31.03], [2.03, 8.15, 30.18], [3.84, 5.45, 29.29], [0.16, 11.73, 50.34], [1.83, 10.3, 49.54], [3.46, 11.74, 48.61], [0.31, 9.64, 46.39], [1.97, 12.43, 45.51], [3.63, 9.66, 44.65], [0.33, 11.78, 42.57], [1.97, 10.31, 41.69], [3.63, 11.78, 40.82], [0.33, 9.66, 38.74], [1.97, 12.43, 37.86], [3.63, 9.66, 37.0], [0.33, 11.78, 34.92], [1.98, 10.3, 34.04], [3.64, 11.78, 33.18], [0.36, 9.62, 31.04], [2.05, 12.4, 30.25], [3.68, 9.62, 29.32], [0.16, 15.97, 50.34], [1.83, 14.54, 49.54], [3.46, 15.98, 48.61], [0.31, 13.87, 46.39], [1.97, 16.67, 45.51], [3.63, 13.9, 44.65], [0.33, 16.02, 42.57], [1.97, 14.55, 41.69], [3.63, 16.02, 40.82], [0.33, 13.9, 38.74], [1.97, 16.67, 37.86], [3.63, 13.9, 37.0], [0.33, 16.02, 34.92], [1.99, 14.55, 34.03], [3.65, 16.04, 33.18], [0.4, 13.9, 31.07], [2.11, 16.57, 30.16], [3.73, 13.78, 29.32], [0.16, 3.25, 50.34], [1.83, 1.82, 49.54], [3.46, 3.27, 48.61], [0.31, 1.16, 46.39], [1.97, 3.96, 45.51], [3.63, 1.18, 44.65], [0.33, 3.3, 42.57], [1.97, 1.84, 41.69], [3.63, 3.3, 40.82], [0.33, 1.18, 38.74], [1.97, 3.96, 37.86], [3.63, 1.18, 37.0], [0.33, 3.3, 34.92], [1.98, 1.83, 34.03], [3.65, 3.29, 33.17], [0.46, 1.16, 30.91], [2.18, 3.95, 30.07], [3.79, 0.97, 29.17]], "largest_force_eV_per_A": 0.031}, "notes_on_the_results": {"warnings": ["Alone, the slab of GeO₂ has states deep in its gap, as a face that isn't fully reconstructed does. Its bare levels, the dipole and the work may therefore be far from a real surface's, and so may the line-up where the crystals hardly bond.", "The joined cell has rearranged, moving an atom of Ge in GeO₂ by 1.6 Å, and another search could end elsewhere.", "Alone, the slab of GeO₂ has rearranged, moving an atom of Ge by 1.6 Å, much as in the joined cell. Its bare levels are that slab's, and the work is measured against it.", "The comparison with measurements ranked the pairs of endings by their works of separation less the learned potential's costs of cutting their faces, and wasn't repeated with this ranking."], "why_null": "Values of other_endings that aren't known to be sound are left out."}, "run_times": ["structure search with the learned potential PET-MAD and D3 (207 atoms): 1,061 s on 16 vCPUs (AMD EPYC).", "r²SCAN+rVV10 potentials and edges of a bulk crystal in our DFT code, 2 runs (3 to 9 atoms): 4 to 14 s each on 16 vCPUs (AMD EPYC, Intel Xeon).", "HSE06 band edges of a bulk crystal in our DFT code, 2 runs (3 to 9 atoms): 9 to 12 s each on 16 vCPUs (AMD EPYC).", "r²SCAN+rVV10 relaxation of a slab in our DFT code, 5 runs (72 to 207 atoms): 73 to 1,973 s each on 16 vCPUs (AMD EPYC).", "r²SCAN+rVV10 single point of a slab in our DFT code, 5 runs (72 to 207 atoms): 46 to 479 s each on 16 vCPUs (AMD EPYC).", "r²SCAN+rVV10 single points of two or three slabs that differ in their far faces, for the ranking, in our DFT code (45 to 54 atoms): 182 s on 16 vCPUs (Intel Xeon).", "HSE06 band edges of GeO₂, at listed points and over the zone, in our DFT code (9 atoms): 12 s on 16 vCPUs (Intel Xeon).", "HSE06 band edges of Se, at listed points and over the zone, in our DFT code (3 atoms): 19 s on 16 vCPUs (AMD EPYC)."]}